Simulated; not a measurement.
{"formula": "NaTaS6", "space_group": "Cc", "property": "band gap", "method": {"name": "HSE06, without phonons or spin–orbit coupling, but for the values that name the coupling", "program": "dft", "known_error": "In our tests on 150 semiconductors to which it gave 1 to 4 eV, HSE06 missed the measured gap by 0.3 eV on average, and was up to about 1 eV too narrow in ionic ones."}, "notes": ["HSE06's band edges were sought on its k-mesh, at points where the ground state's bands lie at or near their edges, and where its own levels pointed to a narrower gap. So a place that symmetry doesn't fix is usually taken from those bands, and is only rough.", "The change that spin–orbit coupling makes to the gap is from HSE06 made self-consistent with it.", "Coordinates of k are in the reciprocal axes of the conventional cell."], "values": {"band_gap_eV": 2.79, "gap_type": "indirect", "valence_top_at": "near k = (0.53, 0, 0)", "conduction_bottom_at": "near k = (0.2, 0, 0.29)", "least_direct_gap_eV": 2.86, "least_direct_gap_at": "near k = (0.49, 0.1, 0.1)", "band_gap_with_spin_orbit_eV": 2.76, "least_direct_gap_with_spin_orbit_eV": 2.83}, "structure": {"cell": {"a": 7.593, "b": 12.772, "c": 7.19, "beta": 97.61}, "sites": [["Na", "4a", 0, 0.1679, 0], ["Ta", "4a", 0.0108, 0.4858, 0.2502], ["S", "4a", 0.1074, 0.3625, 0.5162], ["S", "4a", 0.1588, 0.39, 0.0064], ["S", "4a", 0.2612, 0.0253, 0.4677], ["S", "4a", 0.314, 0.14, 0.28], ["S", "4a", 0.3348, 0.4707, 0.1974], ["S", "4a", 0.404, 0.1945, 0.8235]], "relaxed_in": "r²SCAN", "starting_structure": "a guess, made by putting other elements into another crystal's structure, and relaxing or resizing it with learned potentials"}, "ground_state": {"method": "r²SCAN", "program": "dft", "energy_above_hull_meV_per_atom": 10, "band_gap_eV": 2.12, "band_gap_with_spin_orbit_eV": 2.09, "magnetic_order": "none"}, "run_times": {"this_property": ["HSE06 single point with band energies, 2 runs (16 atoms): 9 s (12 k-points, bands at 3 k-points) and 55 s (30 k-points, bands at 9 k-points) on 16 vCPUs.", "HSE06+SOC single point with band energies (16 atoms, 12 k-points, bands at 3 k-points): 4.0 min on 16 vCPUs (Intel Xeon).", "Together these used 81 vCPU-minutes."]}}